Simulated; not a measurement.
{"formula": "Na6UO6", "space_group": "R-3", "property": "Bader charges", "method": {"name": "r²SCAN, with Bader's analysis of the density", "program": "our DFT code", "known_error": "In our tests on over 100 crystals, our DFT code's and VASP's mean charges of an element differed by 0.01 e in the median, and by about 0.3 e at most, in perchlorates, where our DFT code's match a calculation with all the electrons."}, "notes": ["A Bader charge is not an oxidation state: in a salt it's usually smaller, and in an alloy it also counts how the atoms share the space.", "Our own script averages the atoms' charges, and gives any maximum of the density on a bond between two like atoms of a non-metal or metalloid to those atoms.", "The values leave out spin–orbit coupling.", "The remaining notes are on the crystal's structure and ground state.", "Where empty 5f levels set the gap, that in r²SCAN can be far narrower than a hybrid functional's, and we haven't tested it against measurement.", "With spin–orbit coupling a gap in r²SCAN is usually too narrow, so it needn't be nearer the real one than the gap without."], "structure": {"cell": {"a": 9.054, "c": 7.691}, "sites": [["Na", "18f", 0.0411, 0.2602, 0.6692], ["U", "3a", 0, 0, 0], ["O", "18f", 0.0486, 0.2091, 0.1592]], "relaxed_in": "r²SCAN", "starting_structure": "a guess, made by putting other elements into another crystal's structure, and relaxing or resizing it with learned potentials"}, "values": {"mean_charges_e": {"Na": 0.86, "U": 2.88, "O": -1.34}, "mean_basin_volumes_Å3": {"Na": 8.8, "U": 14.4, "O": 18.3}}, "ground_state": {"method": "r²SCAN", "program": "our DFT code", "energy_above_hull_meV_per_atom": 0, "magnetic_order": "none"}, "notes_on_the_results": {"notes": ["The basins leave out 3% of the cell, where the density is under 0.001 electrons per bohr³."]}, "run_times": {"this_property": ["Our DFT code, r²SCAN single point with Bader charges (13 atoms, 208 k-points): 35 s on 4 vCPUs (Intel Xeon)."]}}